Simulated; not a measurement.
{"formula": "Pt(IO3)4", "space_group": "P-1", "property": "Bader charges", "method": {"name": "r²SCAN+rVV10, with Bader's analysis of the density", "program": "our DFT code", "known_error": "In our tests on over 100 crystals, our DFT code's and VASP's mean charges of an element differed by 0.01 e in the median, and by about 0.3 e at most, in perchlorates, where our DFT code's match a calculation with all the electrons."}, "notes": ["Sites are numbered by element in the order of the structure's list, and are given only where an element's atoms differ by 0.05 e or more.", "A Bader charge is not an oxidation state: in a salt it's usually smaller, and in an alloy it also counts how the atoms share the space.", "Our own script averages the atoms' charges, and gives any maximum of the density on a bond between two like atoms of a non-metal or metalloid to those atoms.", "The values leave out spin–orbit coupling.", "The remaining notes are on the crystal's structure and ground state.", "In our tests on compounds of Rh, Ir, Pd, Pt or Au with oxygen or a halogen, the gap in r²SCAN+rVV10 was typically 30 to 50% narrower than HSE06's, which may itself be too wide."], "values": {"mean_charges_e": {"Pt": 1.73, "I": 2.7, "O": -1.04}, "charges_of_unlike_sites_e": {"O1": -0.96, "O2": -1.13, "O3": -1.05, "O4": -1.12, "O5": -0.97, "O6": -1.03}, "mean_basin_volumes_Å3": {"Pt": 12.4, "I": 15.9, "O": 14.4}}, "structure": {"cell": {"a": 4.718, "b": 6.434, "c": 8.215, "alpha": 86.18, "beta": 87.72, "gamma": 89.06}, "sites": [["Pt", "1a", 0, 0, 0], ["I", "2i", 0.0126, 0.2968, 0.6557], ["I", "2i", 0.4934, 0.2213, 0.2474], ["O", "2i", 0.1797, 0.2322, 0.8576], ["O", "2i", 0.1851, 0.55, 0.6189], ["O", "2i", 0.1773, 0.0502, 0.2102], ["O", "2i", 0.2681, 0.1487, 0.5388], ["O", "2i", 0.318, 0.8026, 0.9541], ["O", "2i", 0.324, 0.4588, 0.1863]], "relaxed_in": "r²SCAN+rVV10", "starting_structure": "a guess, made by putting other elements into another crystal's structure, and relaxing or resizing it with learned potentials"}, "ground_state": {"method": "r²SCAN+rVV10", "program": "our DFT code", "energy_above_hull_meV_per_atom": 13, "magnetic_order": "none"}, "run_times": {"this_property": ["Our DFT code, r²SCAN+rVV10 single point with Bader charges (17 atoms, 160 k-points): 27 s on 16 vCPUs (Intel Xeon)."]}}